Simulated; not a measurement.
{"reaction": "Ti(NH2)2Cl2 + NH3 → Ti(NH2)3Cl + HCl", "what": "Protolysis in the gas: the NH2 of NH3 takes the place of Cl on Ti, and that leaves with its H.", "about": "One reaction of two uncharged molecules in the gas. The first is a precursor for atomic layer or chemical vapour deposition, a fragment of one or the product of its earlier exchanges, and the other a co-reactant, etchant, by-product or radical that it may meet. Such reactions run where doses overlap, and are only analogues of those on a surface. The reaction was listed by rule, so the same pair may react faster in another way, and its molecules may never have been made. Each is taken as a monomer, though some, such as BH3 and many of Al's, dimerise. Formulas show which atoms are joined, and no multiple bonds.", "method": {"program": "PySCF 2.15.1, in Gaussian basis sets with density fitting. Elements beyond Kr have scalar-relativistic core potentials, and lighter ones no relativity.", "search": "The learned potential OrbMol-v2 searched each molecule's shapes, conformers and spins. It sought the path from random guesses with the bonds half made, and by drawing the free molecules together, and followed each saddle down on both sides. Isomers of one complex are taken to interconvert freely.", "structures": "The lowest few forms of each molecule and the lowest path's saddles were relaxed in ωB97X-D3(BJ), in def2-TZVP with def2-SVP on C and H. So were that path's intermediates, and the reactants' complex and the deepest one where the potential binds them by over 34 kJ/mol, in one whole spin. That functional also gave the harmonic vibrations (by finite differences), the dipoles, the Mayer bond orders and the Hirshfeld charges, whose free atoms are spherical, spin-restricted Hartree–Fock ones.", "energies": "Single points on those structures in def2-TZVPD, with no counterpoise correction. ωB97M-V is the main method, and each molecule has the spin that is lowest in it. Open shells are unrestricted, and so is a singlet saddle, pair's complex or molecule with a partly filled d shell, where ωB97X-D3(BJ) finds that lower. Those states were tested for stability only in that functional, from which the others start. The d⁰ molecules of Cr, Ru and Os were tested too, unless a doubt says otherwise, but are taken as open shells only where all four functionals prefer that by 8 kJ/mol or more, since exact exchange favours it. Other singlet molecules are restricted and untested. r²SCAN has no exact exchange, and usually puts barriers too low. Spin–orbit coupling is left out, but for the levels of free O, OH and halogen atoms, which are from separate first-order PBE0 runs in our DFT code.", "CCSD(T)": "On restricted Hartree–Fock orbitals with a frozen core, in def2-TZVPP, plus MP2's change on going to def2-QZVPP. It isn't extrapolated to a complete basis. Transition metals' outer s and p shells, and the d shells of Ga to Br and In to I, are correlated in these valence bases with no counterpoise correction, which overbinds their saddles and complexes (by up to 26 kJ/mol, or 39%, in a few tests in MP2).", "thermal_terms": "Ideal gases at 1 bar, of rigid rotors with unscaled harmonic vibrations, each in one conformer. The entropy of modes under about 100 cm⁻¹ is damped by Grimme's formula. All the methods share these terms.", "rates": "Transition-state theory from the free reactants over each saddle, with Eckart's tunnelling. That is in series with their meeting, as hard spheres 5 Å across, and with the products' parting, by detailed balance with such a meeting (or for a single product, with its falling apart at kT/h). They're forward rates, in the limit of high pressure, with any complex in a steady state. An error of 10 kJ/mol changes one eightfold at 300 °C. The shared entropies' error can be tenfold too, and isn't in the spread."}, "known_errors": ["Against measurements on small molecules, ωB97M-V missed three of our five marks. Its reaction enthalpies are off by 7 kJ/mol on average (8%) in 27 cases with no transition metal, which passed, and by 20 (24%) in 14 with one, which missed. Its 16 rates of abstraction are off threefold on average, which passed. Its 12 other rates are off twentyfold, and their changes between like cases by 106%, which missed. The worst are its only two of transition metals: Ti(NMe2)4 with NH3 is ten million times too slow, for no known reason, and Fe(CO)4 with H2, which changes spin, 20,000 times too fast. Its 20 activation energies are off by 7 kJ/mol (42%), which missed. In that order CCSD(T), which lacks that Ti case, is off by 6%, 16%, elevenfold, eightfold and 21%. Four more cases have no calculated rate. Nearly all the rates are of silanes and germanes, and none is of Mo, W, Ru, Rh or Ir, nor of an exchange between centres, a silylation, an addition to an oxo or a transfer of O.", "In 47 random cases with a rate, most of them small, a separate search from other random starts gave one over ten times higher in 1 (2%), by 300,000 times, and over ten times lower in 2.", "DFT refines only the potential's lowest saddle for a stage, unless that fails. "], "molecules": {"Ti(NH2)2Cl2": {"spin": "singlet", "reacting_bonds": ["Ti–Cl 2.21 Å, order 1.05"], "dipole_D": 3.65, "symmetry_number": 1}, "NH3": {"spin": "singlet", "reacting_bonds": ["H–N 1.01 Å, order 1.00"], "dipole_D": 1.7, "symmetry_number": 3}, "Ti(NH2)3Cl": {"spin": "singlet", "reacting_bonds": ["Ti–N 1.87 Å, order 1.17"], "dipole_D": 3.08, "symmetry_number": 3}, "HCl": {"spin": "singlet", "reacting_bonds": ["H–Cl 1.28 Å, order 0.99"], "dipole_D": 1.26, "symmetry_number": 1}}, "reaction_enthalpy_at_298_K_kJ_mol": {"ωB97M-V": 75.5, "PW6B95-D3(BJ)": 81.7, "PBE0-D3(BJ)": 81.0, "r²SCAN-D4": 83.4, "CCSD(T)": 76.2, "range": "7.9 kJ/mol, 10% of their mean size", "signs": "agree"}, "of_which_zero_point_kJ_mol": -9.4, "reaction_entropy_at_298_K_J_mol_K": -10.2, "ωB97M-V_reaction_free_energy_at_1_bar_kJ_mol": {"100 °C": 79.0, "200 °C": 79.5, "300 °C": 79.6, "400 °C": 79.5}, "paths": [{"whole_spin": "singlet", "tries": 276, "path": "The lowest found. A lower one may exist.", "stages": [{"saddle_between": "the reactants' complex and the products' complex, by descents in DFT", "imaginary_mode_cm-1": "53i", "enthalpy_over_the_free_reactants_at_298_K_kJ_mol": {"ωB97M-V": 52.8, "PW6B95-D3(BJ)": 57.3, "PBE0-D3(BJ)": 47.1, "r²SCAN-D4": 47.9, "CCSD(T)": 54.5, "range": "10.2 kJ/mol, 20% of their mean size", "signs": "agree"}, "of_which_zero_point_kJ_mol": -4.3, "entropy_at_298_K_J_mol_K": -149.8, "parting": ["Ti–Cl 3.67 Å, order 0.08", "H–N 1.66 Å, order 0.15"], "forming": ["Ti–N 1.94 Å, order 0.94", "H–Cl 1.36 Å, order 0.81"], "charge_on_the_first_reactants_atoms_e": -0.04, "structure_Å": "Ti 0.00 0.00 0.00; Cl -2.88 1.36 -1.81; Cl 1.93 -0.90 0.60; N -1.27 -1.29 -0.36; H -2.16 -1.06 -0.80; H -1.20 -2.28 -0.17; N -0.60 1.24 1.25; H 0.01 1.78 1.85; H -1.57 1.43 1.46; N 0.11 1.03 -1.64; H 0.46 1.98 -1.63; H 0.43 0.57 -2.49; H -1.52 1.26 -1.82"}], "lowest_complexes_found": [{"what": "the reactants' complex", "enthalpy_over_the_free_reactants_at_298_K_kJ_mol": {"ωB97M-V": -59.1, "PW6B95-D3(BJ)": -55.9, "PBE0-D3(BJ)": -57.1, "r²SCAN-D4": -56.9, "range": "3.2 kJ/mol, 6% of their mean size", "signs": "agree"}, "entropy_at_298_K_J_mol_K": -150.9, "parting": ["Ti–Cl 2.27 Å, order 0.96", "H–N 1.02 Å, order 0.97"], "forming": ["Ti–N 2.33 Å, order 0.33", "H–Cl 3.01 Å, order 0.00"], "charge_on_the_first_reactants_atoms_e": -0.23}]}], "rates": {"°C": [100, 200, 300, 400], "log10_rate_constant_cm3_per_molecule_and_s": {"ωB97M-V": [-21.7, -19.9, -18.8, -17.9], "PW6B95-D3(BJ)": [-22.3, -20.4, -19.2, -18.3], "PBE0-D3(BJ)": [-21.4, -19.4, -18.3, -17.5], "r²SCAN-D4": [-21.7, -19.5, -18.4, -17.6], "CCSD(T)": [-21.9, -20.1, -18.9, -18.1], "range": [0.9, 1.0, 0.9, 0.8]}, "ωB97M-V_log10_chance_per_collision": [-12.4, -10.8, -9.6, -8.8], "ωB97M-V_limited_at_300_°C_by": "a saddle", "ωB97M-V_tunnelling_factor_at_the_highest_saddle": [1.0, 1.0, 1.0, 1.0]}, "run_times": ["search over shapes, conformers and spins, with the learned potential OrbMol-v2, 4 runs (2 to 11 atoms): 10 to 43 s each on 4 vCPUs (AMD EPYC, Intel Xeon).", "ωB97X-D3(BJ) relaxations and vibrations, and single points in four functionals, in PySCF, 2 runs (9 to 11 atoms): 654 to 693 s each on 8 vCPUs (AMD EPYC).", "ωB97X-D3(BJ) relaxations and vibrations, and single points in four functionals, in PySCF, 2 runs (2 to 4 atoms): 8 to 16 s each on 4 vCPUs (AMD EPYC).", "search for a reaction's path, with the learned potential OrbMol-v2, 2 runs (13 atoms): 423 to 674 s each on 16 vCPUs (AMD EPYC).", "ωB97X-D3(BJ) saddle search and vibrations, and single points in four functionals, in PySCF (13 atoms): 3,086 s on 8 vCPUs (AMD EPYC).", "ωB97X-D3(BJ) relaxation of a complex, its vibrations, and single points in four functionals, in PySCF (13 atoms): 709 s on 8 vCPUs (AMD EPYC).", "CCSD(T) in a triple-zeta basis, and MP2 in that and a quadruple-zeta one, in PySCF, 2 runs (11 to 13 atoms): 754 to 1,453 s each on 16 vCPUs (AMD EPYC).", "CCSD(T) in a triple-zeta basis, and MP2 in that and a quadruple-zeta one, in PySCF (9 atoms): 847 s on 8 vCPUs (AMD EPYC).", "CCSD(T) in a triple-zeta basis, and MP2 in that and a quadruple-zeta one, in PySCF, 2 runs (2 to 4 atoms): 4 to 8 s each on 4 vCPUs (AMD EPYC)."]}